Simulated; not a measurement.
{"reaction": "MoOCl3 + H → MoOCl2 + HCl", "what": "Abstraction in the gas: H takes Cl from Mo.", "about": "One reaction of two uncharged molecules in the gas. The first is a precursor for atomic layer or chemical vapour deposition, a fragment of one or the product of its earlier exchanges, and the other a co-reactant, etchant, by-product or radical that it may meet. Such reactions run where doses overlap, and are only analogues of those on a surface. The reaction was listed by rule, so the same pair may react faster in another way, and its molecules may never have been made. Each is taken as a monomer, though some, such as BH3 and many of Al's, dimerise. Formulas show which atoms are joined, and no multiple bonds.", "method": {"program": "PySCF 2.15.1, in Gaussian basis sets with density fitting. Elements beyond Kr have scalar-relativistic core potentials, and lighter ones no relativity.", "search": "The learned potential OrbMol-v2 searched each molecule's shapes, conformers and spins. It sought the path from random guesses with the bonds half made, and by drawing the free molecules together, and followed each saddle down on both sides. Isomers of one complex are taken to interconvert freely.", "structures": "The lowest few forms of each molecule and the lowest path's saddles were relaxed in ωB97X-D3(BJ), in def2-TZVP with def2-SVP on C and H. So were that path's intermediates, and the reactants' complex and the deepest one where the potential binds them by over 34 kJ/mol, in one whole spin. That functional also gave the harmonic vibrations (by finite differences), the dipoles, the Mayer bond orders and the Hirshfeld charges, whose free atoms are spherical, spin-restricted Hartree–Fock ones.", "energies": "Single points on those structures in def2-TZVPD, with no counterpoise correction. ωB97M-V is the main method, and each molecule has the spin that is lowest in it. Open shells are unrestricted, and so is a singlet saddle, pair's complex or molecule with a partly filled d shell, where ωB97X-D3(BJ) finds that lower. Those states were tested for stability only in that functional, from which the others start. The d⁰ molecules of Cr, Ru and Os were tested too, unless a doubt says otherwise, but are taken as open shells only where all four functionals prefer that by 8 kJ/mol or more, since exact exchange favours it. Other singlet molecules are restricted and untested. r²SCAN has no exact exchange, and usually puts barriers too low. Spin–orbit coupling is left out, but for the levels of free O, OH and halogen atoms, which are from separate first-order PBE0 runs in our DFT code.", "CCSD(T)": "On restricted Hartree–Fock orbitals with a frozen core, in def2-TZVPP, plus MP2's change on going to def2-QZVPP. It isn't extrapolated to a complete basis. Transition metals' outer s and p shells, and the d shells of Ga to Br and In to I, are correlated in these valence bases with no counterpoise correction, which overbinds their saddles and complexes (by up to 26 kJ/mol, or 39%, in a few tests in MP2).", "thermal_terms": "Ideal gases at 1 bar, of rigid rotors with unscaled harmonic vibrations, each in one conformer. The entropy of modes under about 100 cm⁻¹ is damped by Grimme's formula. All the methods share these terms.", "rates": "Transition-state theory from the free reactants over each saddle, with Eckart's tunnelling. That is in series with their meeting, as hard spheres 5 Å across, and with the products' parting, by detailed balance with such a meeting (or for a single product, with its falling apart at kT/h). They're forward rates, in the limit of high pressure, with any complex in a steady state. An error of 10 kJ/mol changes one eightfold at 300 °C. The shared entropies' error can be tenfold too, and isn't in the spread."}, "known_errors": ["Against measurements on small molecules, ωB97M-V missed three of our five marks. Its reaction enthalpies are off by 7 kJ/mol on average (8%) in 27 cases with no transition metal, which passed, and by 20 (24%) in 14 with one, which missed. Its 16 rates of abstraction are off threefold on average, which passed. Its 12 other rates are off twentyfold, and their changes between like cases by 106%, which missed. The worst are its only two of transition metals: Ti(NMe2)4 with NH3 is ten million times too slow, for no known reason, and Fe(CO)4 with H2, which changes spin, 20,000 times too fast. Its 20 activation energies are off by 7 kJ/mol (42%), which missed. In that order CCSD(T), which lacks that Ti case, is off by 6%, 16%, elevenfold, eightfold and 21%. Four more cases have no calculated rate. Nearly all the rates are of silanes and germanes, and none is of Mo, W, Ru, Rh or Ir, nor of an exchange between centres, a silylation, an addition to an oxo or a transfer of O.", "In 47 random cases with a rate, most of them small, a separate search from other random starts gave one over ten times higher in 1 (2%), by 300,000 times, and over ten times lower in 2.", "DFT refines only the potential's lowest saddle for a stage, unless that fails. "], "molecules": {"MoOCl3": {"spin": "doublet", "reacting_bonds": ["Mo–Cl 2.24 Å, order 1.09"], "charges_e": ["Mo +0.76"], "dipole_D": 0.93, "symmetry_number": 1}, "H": {"spin": "doublet", "dipole_D": 0.0, "symmetry_number": 1}, "MoOCl2": {"spin": "triplet", "other_spins_over_it_kJ_mol": {"singlet, as one determinant that mixes spins (⟨S²⟩ is 0.89 in ωB97M-V), so the pure spin's gap can be twice this": {"ωB97M-V": 27.1, "PW6B95-D3(BJ)": 25.4, "PBE0-D3(BJ)": 28.3, "r²SCAN-D4": 24.1}}, "charges_e": ["Mo +0.73"], "dipole_D": 0.26, "symmetry_number": 2}, "HCl": {"spin": "singlet", "reacting_bonds": ["H–Cl 1.28 Å, order 0.99"], "dipole_D": 1.26, "symmetry_number": 1}}, "reaction_enthalpy_at_298_K_kJ_mol": {"ωB97M-V": -118.6, "PW6B95-D3(BJ)": -101.0, "PBE0-D3(BJ)": -96.5, "r²SCAN-D4": -80.5, "CCSD(T)": -113.2, "range": "38.1 kJ/mol, 37% of their mean size", "signs": "agree"}, "of_which_zero_point_kJ_mol": 13.6, "reaction_entropy_at_298_K_J_mol_K": 34.2, "ωB97M-V_reaction_free_energy_at_1_bar_kJ_mol": {"100 °C": -131.6, "200 °C": -135.1, "300 °C": -138.4, "400 °C": -141.4}, "paths": [{"whole_spin": "triplet", "tries": 256, "path": "The lowest that one search found. A lower one may exist.", "another_search": "Those tries were in two searches, and the other's path is 0.0 powers of ten slower at 300 °C in ωB97M-V.", "stages": [{"saddle_between": "the reactants' complex and the products' complex, by descents in DFT", "imaginary_mode_cm-1": "1170i", "enthalpy_over_the_free_reactants_at_298_K_kJ_mol": {"ωB97M-V": 23.8, "PW6B95-D3(BJ)": 11.1, "PBE0-D3(BJ)": 6.9, "r²SCAN-D4": -6.8, "CCSD(T)": 22.3, "range": "30.6 kJ/mol, 216% of their mean size", "signs": "differ"}, "of_which_zero_point_kJ_mol": 1.8, "entropy_at_298_K_J_mol_K": -90.5, "parting": ["Mo–Cl 2.29 Å, order 0.92"], "forming": ["H–Cl 1.84 Å, order 0.21"], "charge_on_the_first_reactants_atoms_e": -0.03, "spin_on_them": 1.35, "structure_Å": "Mo 0.00 0.00 0.00; Cl -0.22 0.27 2.26; Cl 1.71 -1.45 -0.12; Cl -2.02 -0.83 -0.53; O 0.30 1.51 -0.56; H -0.49 -0.35 3.97"}], "lowest_complexes_found": [{"what": "the products' complex", "enthalpy_over_the_free_reactants_at_298_K_kJ_mol": {"ωB97M-V": -142.1, "PW6B95-D3(BJ)": -121.2, "PBE0-D3(BJ)": -118.2, "r²SCAN-D4": -100.8, "range": "41.3 kJ/mol, 34% of their mean size", "signs": "agree"}, "entropy_at_298_K_J_mol_K": -83.5, "parting": ["Mo–Cl 2.69 Å, order 0.35"], "forming": ["H–Cl 1.29 Å, order 0.93"], "charge_on_the_first_reactants_atoms_e": -0.16, "spin_on_them": 1.99}]}], "rates": {"°C": [100, 200, 300, 400], "log10_rate_constant_cm3_per_molecule_and_s": {"ωB97M-V": [-14.1, -13.4, -12.9, -12.5], "PW6B95-D3(BJ)": [-12.4, -12.0, -11.7, -11.5], "PBE0-D3(BJ)": [-11.8, -11.6, -11.3, -11.2], "r²SCAN-D4": [-10.2, -10.2, -10.2, -10.2], "CCSD(T)": [-13.9, -13.2, -12.7, -12.4], "range": [3.9, 3.2, 2.7, 2.3]}, "ωB97M-V_log10_chance_per_collision": [-5.4, -4.8, -4.3, -3.9], "ωB97M-V_limited_at_300_°C_by": "a saddle", "ωB97M-V_tunnelling_factor_at_the_highest_saddle": [2.4, 1.7, 1.4, 1.3]}, "run_times": ["search over shapes, conformers and spins, with the learned potential OrbMol-v2, 3 runs (2 to 5 atoms): 10 to 19 s each on 4 vCPUs (AMD EPYC).", "ωB97X-D3(BJ) relaxations and vibrations, and single points in four functionals, in PySCF, 2 runs (4 to 5 atoms): 403 to 859 s each on 16 vCPUs (AMD EPYC, Intel Xeon).", "ωB97X-D3(BJ) relaxations and vibrations, and single points in four functionals, in PySCF, 2 runs (1 to 2 atoms): 3 to 8 s each on 4 vCPUs (AMD EPYC).", "search for a reaction's path, with the learned potential OrbMol-v2, 2 runs (6 atoms): 118 to 217 s each on 16 vCPUs (AMD EPYC).", "ωB97X-D3(BJ) saddle search and vibrations, and single points in four functionals, in PySCF, 2 runs (6 atoms): 670 to 2,571 s each on 8 vCPUs (AMD EPYC).", "ωB97X-D3(BJ) relaxation of a complex, its vibrations, and single points in four functionals, in PySCF, 2 runs (6 atoms): 375 to 389 s each on 8 vCPUs (AMD EPYC, Intel Xeon).", "CCSD(T) in a triple-zeta basis, and MP2 in that and a quadruple-zeta one, in PySCF, 3 runs (5 to 6 atoms): 1,049 to 2,986 s each on 16 vCPUs (AMD EPYC, Intel Xeon).", "CCSD(T) in a triple-zeta basis, and MP2 in that and a quadruple-zeta one, in PySCF, 2 runs (1 to 2 atoms): 2 to 4 s each on 4 vCPUs (AMD EPYC).", "CCSD(T) in a triple-zeta basis, and MP2 in that and a quadruple-zeta one, in PySCF (4 atoms): 668 s on 8 vCPUs (AMD EPYC)."]}